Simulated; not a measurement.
{"material": "amorphous Si₉₃La₇ oxynitride with 15% N", "family": "silicate, aluminate and oxynitride glasses", "design": {"Al": 0, "Mg": 0, "Sr": 0, "La": 7, "Y": 0, "Sc": 0, "Ta": 0, "Ti": 0, "nitrogen": 15}, "nominal_atomic_percent": {"Si": 32.89, "La": 2.48, "O": 54.94, "N": 9.7}, "method": "One small cell of this glass, which a learned potential quenched from the melt. r²SCAN in the DFT code relaxed the atoms without spin, in a cell whose volume the potential had set, and HSE06 was run on the result. A gap lies between a cell's highest filled and lowest empty levels at Γ, so tail and defect states count. The formation energy is from the elements' crystals and O₂ and N₂ molecules, with no correction. The quench is many orders of magnitude faster than any real melt's, and the glass has no hydrogen or pores, so a deposited film may be denser or lighter. This composition may crystallise, unmix or lose nitrogen when it is really melted.", "check_against_measurements": "None of these values has been checked against measurements.", "atoms_in_the_cell": {"La": 2, "N": 8, "O": 45, "Si": 27}, "shows_crystalline_order": false, "formation_energy_ev_per_atom": -2.605, "r2scan_gap_ev": 4.223, "hse06_gap_ev": 5.257, "relaxation": {"converged": true, "steps": 8, "energy_change_ev": -0.133, "largest_force_left_ev_per_angstrom": 0.03}, "structure_from_the_learned_potential": {"cubic_cell_side_angstrom": 10.517, "positions_angstrom": {"La": [[3.456, 1.633, 10.415], [10.109, 0.015, 0.676]], "N": [[0.969, 7.438, 4.728], [7.37, 0.195, 7.888], [5.513, 1.474, 1.547], [1.2, 7.842, 7.592], [1.151, 5.734, 9.367], [10.119, 4.007, 8.503], [6.412, 9.527, 0.147], [8.483, 0.122, 5.191]], "O": [[6.809, 9.839, 2.948], [9.247, 7.611, 6.243], [5.995, 6.999, 9.831], [2.257, 4.373, 7.351], [0.379, 1.361, 4.523], [5.681, 2.943, 3.961], [9.604, 5.552, 4.713], [2.711, 0.268, 3.741], [9.258, 0.771, 2.592], [6.718, 6.967, 1.682], [1.403, 9.828, 5.808], [4.649, 4.332, 6.034], [5.404, 8.947, 8.004], [8.886, 2.902, 4.232], [4.468, 0.239, 6.451], [1.983, 3.151, 9.748], [6.192, 8.979, 5.39], [2.298, 8.412, 2.57], [2.337, 5.808, 2.771], [4.368, 9.673, 1.914], [6.242, 2.273, 6.49], [9.456, 5.712, 0.295], [3.984, 5.752, 0.632], [0.63, 7.997, 10.361], [8.54, 8.128, 3.996], [9.312, 6.845, 8.558], [9.636, 9.551, 7.795], [9.509, 1.627, 7.225], [6.222, 4.103, 1.539], [7.634, 2.85, 8.627], [3.291, 7.467, 9.4], [5.547, 1.057, 9.069], [7.779, 5.174, 3.147], [4.987, 5.719, 3.074], [4.057, 2.616, 7.868], [0.04, 7.124, 2.269], [9.676, 1.662, 9.877], [1.974, 0.156, 1.211], [8.624, 8.142, 0.507], [4.487, 5.207, 8.57], [2.77, 0.492, 8.53], [7.247, 4.459, 5.534], [3.555, 8.282, 6.059], [3.806, 3.565, 2.141], [2.452, 1.691, 6.01]], "Si": [[1.473, 7.154, 3.112], [9.7, 7.194, 4.771], [6.454, 5.522, 2.34], [2.836, 9.913, 2.367], [9.323, 1.303, 4.111], [7.486, 9.38, 4.387], [6.209, 10.013, 8.973], [5.369, 2.917, 2.339], [1.878, 8.287, 6.037], [9.267, 2.531, 8.594], [9.96, 5.524, 9.263], [1.729, 0.662, 4.987], [1.685, 7.308, 9.176], [3.718, 5.22, 2.146], [4.916, 9.191, 6.435], [6.934, 7.88, 0.377], [3.866, 4.191, 7.446], [8.443, 4.452, 4.425], [9.96, 7.194, 0.765], [9.992, 7.986, 7.591], [8.785, 0.177, 6.941], [1.354, 4.179, 8.719], [4.479, 6.369, 9.729], [5.94, 3.497, 5.473], [6.638, 1.749, 7.968], [5.854, 10.362, 1.705], [3.39, 1.198, 7.246]]}}, "structure_relaxed_by_dft": {"cubic_cell_side_angstrom": 10.517, "positions_angstrom": {"La": [[3.439, 1.642, 10.392], [10.121, 0.06, 0.71]], "N": [[0.956, 7.461, 4.703], [7.369, 0.187, 7.9], [5.515, 1.484, 1.587], [1.2, 7.842, 7.575], [1.167, 5.716, 9.331], [10.124, 3.99, 8.492], [6.395, 9.523, 0.155], [8.478, 0.112, 5.187]], "O": [[6.8, 9.832, 2.966], [9.256, 7.593, 6.247], [6.002, 6.985, 9.823], [2.274, 4.386, 7.307], [0.376, 1.334, 4.494], [5.723, 2.995, 3.974], [9.617, 5.538, 4.713], [2.729, 0.284, 3.757], [9.22, 0.759, 2.603], [6.704, 6.983, 1.698], [1.423, 9.831, 5.809], [4.696, 4.352, 6.064], [5.375, 8.968, 8.013], [8.876, 2.896, 4.208], [4.443, 0.232, 6.412], [1.992, 3.148, 9.696], [6.201, 8.972, 5.412], [2.254, 8.463, 2.551], [2.331, 5.843, 2.744], [4.361, 9.678, 1.918], [6.243, 2.261, 6.507], [9.483, 5.692, 0.283], [4.009, 5.755, 0.653], [0.635, 7.982, 10.331], [8.529, 8.105, 4.004], [9.331, 6.856, 8.582], [9.626, 9.538, 7.785], [9.481, 1.617, 7.204], [6.226, 4.134, 1.55], [7.632, 2.837, 8.651], [3.303, 7.439, 9.373], [5.548, 1.064, 9.085], [7.744, 5.203, 3.197], [4.975, 5.749, 3.099], [4.04, 2.597, 7.855], [0.03, 7.141, 2.236], [9.688, 1.637, 9.847], [1.982, 0.218, 1.231], [8.614, 8.127, 0.474], [4.473, 5.151, 8.613], [2.79, 0.449, 8.52], [7.297, 4.434, 5.588], [3.558, 8.269, 6.057], [3.817, 3.584, 2.161], [2.413, 1.697, 6.038]], "Si": [[1.463, 7.184, 3.086], [9.701, 7.176, 4.776], [6.434, 5.536, 2.367], [2.833, 9.954, 2.374], [9.318, 1.298, 4.113], [7.485, 9.367, 4.396], [6.192, 10.026, 8.979], [5.386, 2.936, 2.352], [1.886, 8.296, 6.033], [9.257, 2.516, 8.578], [9.981, 5.507, 9.248], [1.735, 0.672, 4.988], [1.701, 7.289, 9.145], [3.723, 5.236, 2.169], [4.913, 9.197, 6.431], [6.919, 7.872, 0.381], [3.872, 4.17, 7.443], [8.443, 4.446, 4.434], [9.958, 7.187, 0.725], [9.993, 7.978, 7.592], [8.771, 0.159, 6.937], [1.37, 4.169, 8.666], [4.483, 6.343, 9.735], [5.97, 3.505, 5.497], [6.641, 1.742, 7.983], [5.839, 10.38, 1.733], [3.378, 1.175, 7.241]]}}, "run_times": ["a learned potential's quench at 7 K/ps in LAMMPS, 4 melts to a run, 4 runs (399 to 401 atoms): 4,479 to 5,190 s each on 4 vCPUs (AMD EPYC).", "a learned potential's quench of 6 small cells in LAMMPS (82 atoms): 293 s on 4 vCPUs (AMD EPYC).", "r²SCAN relaxation, 6 runs (82 atoms): 22 to 49 s each on 16 vCPUs (AMD EPYC, Intel Xeon).", "r²SCAN single point, 6 runs (82 atoms): 5 to 18 s each on 16 vCPUs (AMD EPYC, Intel Xeon).", "HSE06 single point, 6 runs (82 atoms): 12 to 20 s each on 16 vCPUs (AMD EPYC, Intel Xeon)."]}